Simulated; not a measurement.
{"subject": "Diffusion of Cl in place of Si, with one Si vacancy, along the (114)[1-10] symmetric tilt boundary of WSi2 (C11b)", "series": ["Vacancies, alone or with a guest, diffusing along the (114)[1-10] symmetric tilt boundary of WSi2 (C11b), in which the moving element changes", "Diffusion of Cl in place of Si, with one Si vacancy, along grain boundaries of WSi2 (C11b), in which the boundary changes"], "method": "Plane-wave PAW r²SCAN, at a cutoff of 360 eV, with no spin–orbit coupling, zero-point energy, tunnelling or entropy. The periodic cell has 144 sites and one defect, 9.1 Å from its images. Its size is fixed, as are the atoms at its second boundary, 12.0 Å away. The perfect crystal's cell has 81 sites, and meshes that are about as dense. The perfect crystal's lowest form was also relaxed in r²SCAN in a cell of 432 sites. That changes its lowest energy by -0.59 eV in r²SCAN, -0.48 eV in PBEsol and -0.49 eV in RPBE, and the segregation energies count from there. The perfect crystal's barriers are still the smaller cell's. A learned potential proposed the defect's forms and the hops between them, some of several atoms at once, within about 4.5 Å of the boundary. An optimiser of ours then relaxed on r²SCAN's forces the forms that might be lowest, and the forms and saddles of the lowest routes, aiming at 0.03 eV/Å, on 4 k-points and with a Gaussian smearing of 0.25 eV. Those runs had no spin. It passed by those of the host's hops that the potential, corrected by the case's DFT results, put about 0.3 eV or more under their route's top. Hops in which atoms pass from site to site in a ring round the cell, or that take an antisite about half its width from the rest of the defect, were left out. Each relaxed hop was traced from end to end, in steps that move no atom by more than about 1 Å, so a short one may have no points but its ends and its top. No frequencies were calculated. Each energy is a single point on 29 k-points, with a search for lower electronic states, extrapolated from a smearing of 0.15 eV. There the program solves a few k-points and interpolates to the rest, and the search's trials take a coarser mesh. The other methods are such single points on r²SCAN's deciding structures, on 29 k-points, scaled to their own volume of WSi2: PBEsol (390 eV, lengths × 0.9988) and RPBE (390 eV, lengths × 1.011). Lengths, charges and moments are r²SCAN's. A route is a chain of hops that carries Cl on without end, at least partly along the named direction, and its migration barrier is its highest point over that defect's lowest form. A guest and its vacancy or extra atom travel together, within about half the cell's width, so routes on which they part are left out. Of the host's atoms only Si was sent from site to site, so forms and routes with antisites weren't sought, though any that turned up count. They could raise or lower the barrier. Each migration barrier counts from the lowest state in its own cell, so where the boundary binds the mover it can have a higher one than the crystal and still carry more.", "known_errors": "In random cases without a gap, a second search, twice as hard and on another potential, changed the easiest direction's value by 0.03 eV on average (2% of the mean value), and by over 0.1 eV in 4 of 32, and the other direction's by 0.02 eV on average (1% of the mean value), and by over 0.1 eV in 3 of 32. In tests, mostly of metals' grain boundaries, a new search in a cell of about twice the area changed the easiest direction's value by 0.15 eV on average (8% of the mean value), and by over 0.1 eV in 7 of 12, and the other direction's by 0.13 eV on average (6% of the mean value), and by over 0.1 eV in 3 of 11. One ordered boundary or interface at 0 K isn't a real one, which is more disordered and has many routes. In MoSi2 and WSi2 a defect's energy can converge slowly with the cell's size. So a weak binding's sign may differ at a lower coverage. ", "lab_check": "Too few measurements could be compared to pass or fail our migration barriers in conducting compounds. The mean error of r²SCAN was 1.56 eV for 3 loosely measured activation energies of guests in films of TiN (205% of their size, with all of ours too high). Such measurements disagree widely, and a film may have open gaps between its grains.", "clean_boundary": {"method": "r²SCAN", "crystal": "C11b", "disorientation_deg": 81.48, "energy_J_m2": 2.038, "excess_volume_A": 0.17, "work_of_separation_J_m2": 3.56, "roomiest_hole_radius_A": 2.04, "roomiest_hole_radius_in_the_bulk_A": 1.74, "repeat_in_coincidence_cells": 1, "found_by": "A search of 1,028 trials on interatomic potentials, ranked by the learned PET-MAD, varied the grains' slide, the boundary's number of atoms and its repeat, at the crystal's composition. r²SCAN relaxed the lowest candidates, and this is the lowest of those that ended soundly, or the simplest that ties with it. Another form lies within 3% of its energy."}, "doubts": ["Some of these results are doubtful; see the notes after them."], "in_the_perfect_crystal": [{"defect": "Cl in place of Si, with one Si vacancy", "searched": {"PET-MAD": {"starts": 42, "forms": 11, "paths": 21}, "r²SCAN": {"forms": 3, "paths": 2}}, "forms": [{"form": "A", "Cl": {"neighbours_A": {"W": [2.42, 2.42, 2.42, 2.42]}, "next_atom_beyond_those_A": 3.1, "Voronoi_volume_A3": 17.0, "from_the_nearest_Si_site_A": 0.84, "Bader_charge_e": -0.74}, "emptiest_Si_site_before_it_was_emptied": {"neighbours_A": {"Si": [2.58, 2.63, 2.63, 2.63, 2.63, 3.21, 3.21, 3.21, 3.21], "W": [2.61, 2.61, 2.61, 2.61, 2.61]}, "next_atom_beyond_those_A": 4.12, "Voronoi_volume_A3": 13.4}, "nearest_atom_to_that_site_now_A": 1.73, "Cl_to_that_A": 1.73, "over_the_lowest_form_eV": {"r²SCAN": 0.0}}, {"form": "B", "Cl": {"neighbours_A": {"W": [2.43, 2.45, 2.57, 2.98], "Si": [2.52, 2.74, 2.87, 2.88, 2.93]}, "next_atom_beyond_those_A": 3.06, "Voronoi_volume_A3": 16.1, "from_the_nearest_Si_site_A": 0.5, "Bader_charge_e": -0.71}, "emptiest_Si_site_before_it_was_emptied": {"neighbours_A": {"Si": [2.58, 2.63, 2.63, 2.63, 2.63, 3.21, 3.21, 3.21, 3.21], "W": [2.61, 2.61, 2.61, 2.61, 2.61]}, "next_atom_beyond_those_A": 4.12, "Voronoi_volume_A3": 13.4}, "nearest_atom_to_that_site_now_A": 2.16, "Cl_to_that_A": 2.16, "over_the_lowest_form_eV": {"r²SCAN": 0.22}}, {"form": "C", "Cl": {"neighbours_A": {"W": [2.48, 2.48, 2.54, 2.9, 2.9], "Si": [2.56, 2.56, 2.73, 2.84, 2.84]}, "next_atom_beyond_those_A": 3.22, "Voronoi_volume_A3": 14.5, "from_the_nearest_Si_site_A": 0.3, "Bader_charge_e": -0.75}, "emptiest_Si_site_before_it_was_emptied": {"neighbours_A": {"Si": [2.58, 2.63, 2.63, 2.63, 2.63, 3.21, 3.21, 3.21, 3.21], "W": [2.61, 2.61, 2.61, 2.61, 2.61]}, "next_atom_beyond_those_A": 4.12, "Voronoi_volume_A3": 13.4}, "nearest_atom_to_that_site_now_A": 2.44, "Cl_to_that_A": 2.92, "over_the_lowest_form_eV": {"r²SCAN": 1.06}}], "main_hops": [{"hop": 1, "between_forms": ["B", "B"], "atoms_that_move_A": [["Cl", 1.72]], "Cl_at_the_top": {"neighbours_A": {"W": [2.32, 2.32], "Si": [2.69, 2.69, 2.7, 2.7]}, "next_atom_beyond_those_A": 3.27, "Voronoi_volume_A3": 17.2, "Bader_charge_e": -0.73}, "top_over_its_two_ends_eV": {"r²SCAN": [0.71, 0.71]}, "top_over_the_lowest_form_eV": {"r²SCAN": 0.93}}, {"hop": 2, "between_forms": ["B", "C"], "atoms_that_move_A": [["Si", 2.53]], "Si_at_the_top": {"neighbours_A": {"Si": [2.32, 2.45], "W": [2.38, 2.47, 2.58], "Cl": [2.65]}, "next_atom_beyond_those_A": 2.99, "Voronoi_volume_A3": 15.8, "Bader_charge_e": 0.07}, "top_over_its_two_ends_eV": {"r²SCAN": [1.34, 0.51]}, "top_over_the_lowest_form_eV": {"r²SCAN": 1.56}}], "lowest_route_in_any_direction": {"hops_in_a_repeat": 10, "repeat_A": 4.54, "highest_hop": 2, "migration_barrier_eV": {"r²SCAN": 1.56, "PBEsol": 1.37, "RPBE": 1.36}}}], "at_the_boundary": [{"defect": "Cl in place of Si, with one Si vacancy", "searched": {"PET-MAD": {"starts": 292, "forms": 287, "paths": 362}, "r²SCAN": {"forms": 44, "paths": 32, "further_tops_looked_at": 19}}, "forms": [{"form": "A", "Cl": {"height_A": 0.46, "neighbours_A": {"W": [2.35, 2.45, 2.47]}, "next_atom_beyond_those_A": 2.88, "Voronoi_volume_A3": 18.2, "from_the_nearest_Si_site_A": 1.24, "Bader_charge_e": -0.68}, "emptiest_Si_site_before_it_was_emptied": {"height_A": 0.21, "neighbours_A": {"Si": [2.33, 2.33, 2.53, 2.56, 2.79, 3.0], "W": [2.45, 2.55, 2.67, 2.94]}, "next_atom_beyond_those_A": 3.39, "Voronoi_volume_A3": 13.5}, "nearest_atom_to_that_site_now_A": 1.4, "Cl_to_that_A": 1.4, "over_the_lowest_form_eV": {"r²SCAN": 0.0}}, {"form": "B", "Cl": {"height_A": 0.43, "neighbours_A": {"W": [2.29, 2.41, 2.46]}, "next_atom_beyond_those_A": 2.8, "Voronoi_volume_A3": 17.0, "from_the_nearest_Si_site_A": 1.4, "Bader_charge_e": -0.7}, "emptiest_Si_site_before_it_was_emptied": {"height_A": 0.21, "neighbours_A": {"Si": [2.33, 2.33, 2.53, 2.56, 2.79, 3.0], "W": [2.45, 2.55, 2.67, 2.94]}, "next_atom_beyond_those_A": 3.39, "Voronoi_volume_A3": 13.5}, "nearest_atom_to_that_site_now_A": 1.47, "Cl_to_that_A": 4.1, "host_atoms_well_off_their_sites": 1, "over_the_lowest_form_eV": {"r²SCAN": 0.28}}, {"form": "C", "Cl": {"height_A": 0.61, "neighbours_A": {"W": [2.35, 2.39, 2.44]}, "next_atom_beyond_those_A": 2.73, "Voronoi_volume_A3": 17.5, "from_the_nearest_Si_site_A": 0.94, "Bader_charge_e": -0.71}, "emptiest_Si_site_before_it_was_emptied": {"height_A": 1.59, "neighbours_A": {"Si": [2.33, 2.38, 2.54, 2.66, 2.94], "W": [2.55, 2.56, 2.59, 2.62, 2.71]}, "next_atom_beyond_those_A": 3.19, "Voronoi_volume_A3": 13.1}, "nearest_atom_to_that_site_now_A": 1.46, "Cl_to_that_A": 1.46, "over_the_lowest_form_eV": {"r²SCAN": 0.41}}, {"form": "D", "Cl": {"height_A": 0.5, "neighbours_A": {"W": [2.31, 2.37, 2.6], "Si": [2.49, 2.53, 2.61]}, "next_atom_beyond_those_A": 2.98, "Voronoi_volume_A3": 15.0, "from_the_nearest_Si_site_A": 0.63, "Bader_charge_e": -0.83}, "emptiest_Si_site_before_it_was_emptied": {"height_A": 0.21, "neighbours_A": {"Si": [2.33, 2.33, 2.53, 2.56, 2.79, 3.0], "W": [2.45, 2.55, 2.67, 2.94]}, "next_atom_beyond_those_A": 3.39, "Voronoi_volume_A3": 13.5}, "nearest_atom_to_that_site_now_A": 1.43, "Cl_to_that_A": 4.03, "host_atoms_well_off_their_sites": 1, "over_the_lowest_form_eV": {"r²SCAN": 0.79}}, {"form": "E", "Cl": {"height_A": 0.78, "neighbours_A": {"W": [2.41, 2.45, 2.51], "Si": [2.51, 2.55, 2.61, 2.64, 2.71]}, "next_atom_beyond_those_A": 3.04, "Voronoi_volume_A3": 14.0, "from_the_nearest_Si_site_A": 0.3, "Bader_charge_e": -0.81}, "emptiest_Si_site_before_it_was_emptied": {"height_A": 0.21, "neighbours_A": {"Si": [2.33, 2.33, 2.53, 2.56, 2.79, 3.0], "W": [2.45, 2.55, 2.67, 2.94]}, "next_atom_beyond_those_A": 3.39, "Voronoi_volume_A3": 13.5}, "nearest_atom_to_that_site_now_A": 1.98, "Cl_to_that_A": 4.4, "over_the_lowest_form_eV": {"r²SCAN": 2.0}}, {"form": "F", "Cl": {"height_A": 0.26, "neighbours_A": {"W": [2.32, 2.56, 2.58], "Si": [2.54, 2.63, 2.65, 2.83, 2.93]}, "next_atom_beyond_those_A": 3.24, "Voronoi_volume_A3": 15.7, "from_the_nearest_Si_site_A": 0.29, "Bader_charge_e": -0.76}, "emptiest_Si_site_before_it_was_emptied": {"height_A": 0.65, "neighbours_A": {"Si": [2.38, 2.39, 2.52, 2.53, 2.79, 2.94], "W": [2.49, 2.53, 2.62, 2.76]}, "next_atom_beyond_those_A": 3.34, "Voronoi_volume_A3": 13.3}, "nearest_atom_to_that_site_now_A": 1.75, "Cl_to_that_A": 2.76, "host_atoms_well_off_their_sites": 1, "over_the_lowest_form_eV": {"r²SCAN": 2.02}}], "main_hops": [{"hop": 1, "between_forms": ["D", "C"], "atoms_that_move_A": [["Si", 2.29], ["Si", 2.25], ["Si", 1.33], ["Cl", 1.3]], "Cl_at_the_top": {"height_A": 0.11, "neighbours_A": {"W": [2.29, 2.62, 2.78, 2.9], "Si": [2.42, 2.69, 2.78, 2.86]}, "next_atom_beyond_those_A": 3.0, "Voronoi_volume_A3": 15.1, "Bader_charge_e": -0.79}, "top_over_its_two_ends_eV": {"r²SCAN": [1.21, 1.59]}, "top_over_the_lowest_form_eV": {"r²SCAN": 2.0}}, {"hop": 2, "between_forms": ["one that isn't listed", "one that isn't listed"], "atoms_that_move_A": [["Si", 1.95], ["Si", 1.82]], "Si_at_the_top": {"height_A": 0.48, "neighbours_A": {"W": [2.36, 2.41, 2.62], "Si": [2.43, 2.77]}, "next_atom_beyond_those_A": 3.01, "Voronoi_volume_A3": 16.4, "Bader_charge_e": 0.05}, "top_over_the_lowest_form_eV": {"r²SCAN": 2.19}}, {"hop": 3, "between_forms": ["F", "one that isn't listed"], "atoms_that_move_A": [["Si", 1.31]], "Si_at_the_top": {"height_A": 1.65, "neighbours_A": {"Si": [2.36, 2.47, 2.63], "W": [2.4, 2.49, 2.51], "Cl": [2.56]}, "next_atom_beyond_those_A": 2.94, "Voronoi_volume_A3": 14.3, "Bader_charge_e": -0.04}, "top_over_the_lowest_form_eV": {"r²SCAN": 2.19}}, {"hop": 4, "between_forms": ["C", "F"], "atoms_that_move_A": [["Si", 2.17], ["Cl", 1.0]], "Cl_at_the_top": {"height_A": 0.28, "neighbours_A": {"W": [2.31, 2.54, 2.57], "Si": [2.58, 2.6, 2.64, 2.77, 2.98]}, "next_atom_beyond_those_A": 3.29, "Voronoi_volume_A3": 15.7, "Bader_charge_e": -0.76}, "top_over_its_two_ends_eV": {"r²SCAN": [1.81, 0.2]}, "top_over_the_lowest_form_eV": {"r²SCAN": 2.22}}, {"hop": 5, "between_forms": ["B", "E"], "atoms_that_move_A": [["Cl", 3.61], ["Si", 2.64], ["Si", 1.85]], "Cl_at_the_top": {"height_A": 0.09, "neighbours_A": {"W": [2.13, 2.25, 2.29], "Si": [2.55, 2.59, 2.8]}, "next_atom_beyond_those_A": 3.13, "Voronoi_volume_A3": 14.8, "Bader_charge_e": -0.87}, "top_over_its_two_ends_eV": {"r²SCAN": [3.48, 1.76]}, "top_over_the_lowest_form_eV": {"r²SCAN": 3.76}}], "lowest_route_along_[1-10]": {"hops_in_a_repeat": 10, "repeat_A": {"[1-10]": 4.54, "[22-1]": 0.0}, "highest_hop": 4, "migration_barrier_eV": {"r²SCAN": 2.22, "PBEsol": 2.03, "RPBE": 2.0}}, "lowest_route_along_[22-1]": {"hops_in_a_repeat": 16, "repeat_A": {"[1-10]": 2.27, "[22-1]": 5.99}, "highest_hop": 5, "migration_barrier_eV": {"r²SCAN": 3.76, "PBEsol": 3.5, "RPBE": 3.43}}}], "result": {"in the perfect crystal": {"migration_barrier_eV": {"r²SCAN": 1.56, "PBEsol": 1.37, "RPBE": 1.36}}, "along [1-10]": {"migration_barrier_eV": {"r²SCAN": 2.22, "PBEsol": 2.03, "RPBE": 2.0}}, "along [22-1]": {"migration_barrier_eV": {"r²SCAN": 3.76, "PBEsol": 3.5, "RPBE": 3.43}}, "segregation_energy_eV_negative_if_bound": {"r²SCAN": -2.94, "PBEsol": -2.87, "RPBE": -2.71}, "easiest_top_over_the_lowest_state_in_the_perfect_crystal_eV": {"r²SCAN": -0.72, "PBEsol": -0.84, "RPBE": -0.72}, "easiest_direction_less_the_perfect_crystal_eV": {"r²SCAN": 0.65, "PBEsol": 0.66, "RPBE": 0.64}, "agreement": "The methods agree on the sign. In r²SCAN, PBEsol and RPBE the migration barrier is higher along the boundary. They span 0.02 eV, or 3% of the largest.", "with_the_segregation_energy_counted": {"about": "That difference plus the segregation energy is the change in the activation energy of the flux that this defect carries, while it's dilute and in equilibrium with the perfect crystal. A strongly bound one soon fills its sites, and then gains less. Another defect may carry more.", "easiest_direction_less_the_perfect_crystal_eV": {"r²SCAN": -2.29, "PBEsol": -2.2, "RPBE": -2.07}, "agreement": "The methods agree on the sign. In r²SCAN, PBEsol and RPBE that flux has a lower activation energy along the boundary. They span 0.22 eV, or 10% of the largest."}, "log10_rates": {"about": "The common logarithm of (kT/h) exp(−E/kT), per second, with that migration barrier as E. The prefactor is assumed, and entropies and correlation are left out, so it may be off by a few powers of ten. It's for a defect that is already there.", "at_100_C": {"easiest direction": {"r²SCAN": -17.1, "PBEsol": -14.5, "RPBE": -14.1, "spread": 3.0}, "perfect crystal": {"r²SCAN": -8.2, "PBEsol": -5.6, "RPBE": -5.5, "spread": 2.7}}, "at_400_C": {"easiest direction": {"r²SCAN": -3.5, "PBEsol": -2.1, "RPBE": -1.8, "spread": 1.7}, "perfect crystal": {"r²SCAN": 1.5, "PBEsol": 2.9, "RPBE": 3.0, "spread": 1.5}}}}, "structures": {"of": "Cl in place of Si, with one Si vacancy, at the boundary, relaxed in r²SCAN", "cell_A": [[6.8128, -5.9878, 0.0], [6.8128, 5.9878, 0.0], [0.0, 0.0, 24.0096]], "boundary_at_z_A": 12.0, "symbols": "W W W W W W Si Si Si Si Si Si Si Si Si Si Si Si Si Si Si Si Si Si W W W W W W W W W W W W W W W W W W W W W W W W W W W W W W W W W W W W W W W W W W Si Si Si Si Si Si Si Si Si Si Si Si Si Si Si Si Si Si Si Si Si Si Si Si Si Si Si Si Si Si Si Si Si Si Si Si Si Si Si Si Si Si Si Si Si Si Si Si Si Si Si Si Si Si Si Si Si Si Si Si Si Si Si Si Si Si Si Si Si Si Si Si Si Si Si Si Cl", "lowest_form_A": [[0.14, 4.98, 0.59], [4.12, 0.9, 22.95], [4.68, 4.98, 0.59], [8.66, 0.9, 22.95], [9.22, 4.98, 0.59], [13.2, 0.9, 22.95], [0.85, 2.56, 0.21], [2.73, 1.5, 1.09], [2.54, 4.21, 1.71], [1.9, 0.11, 22.13], [-0.33, 3.46, 22.42], [2.28, 4.47, 23.36], [5.39, 2.56, 0.21], [7.27, 1.5, 1.09], [7.08, 4.21, 1.71], [6.44, 0.11, 22.13], [4.22, 3.46, 22.42], [6.82, 4.47, 23.36], [9.93, 2.56, 0.21], [11.82, 1.5, 1.09], [11.62, 4.21, 1.71], [10.98, 0.11, 22.13], [8.76, 3.46, 22.42], [11.36, 4.47, 23.36], [0.37, 0.75, 2.11], [2.57, 2.47, 3.57], [0.3, 4.19, 5.04], [-1.99, 5.92, 6.51], [2.53, 1.65, 8.03], [0.22, 3.35, 9.4], [-2.02, 5.17, 10.9], [2.21, 0.92, 12.57], [2.0, 5.26, 14.21], [-0.24, 3.47, 15.66], [2.0, 1.78, 17.07], [4.24, 0.06, 18.55], [-0.32, 4.34, 20.05], [1.98, 2.64, 21.5], [4.91, 0.75, 2.11], [7.11, 2.47, 3.57], [4.84, 4.19, 5.06], [2.56, 5.92, 6.53], [7.08, 1.64, 8.01], [4.78, 3.37, 9.51], [2.49, 5.1, 10.97], [6.75, 0.9, 12.57], [6.5, 5.22, 14.12], [4.29, 3.49, 15.59], [6.52, 1.77, 17.06], [8.79, 0.07, 18.56], [4.23, 4.35, 20.04], [6.52, 2.64, 21.5], [9.46, 0.75, 2.11], [11.65, 2.47, 3.57], [9.38, 4.19, 5.05], [7.09, 5.92, 6.53], [11.62, 1.64, 8.02], [9.33, 3.34, 9.45], [7.13, 5.12, 10.97], [11.31, 0.98, 12.57], [11.02, 5.2, 14.13], [8.81, 3.48, 15.58], [11.07, 1.79, 17.07], [13.33, 0.06, 18.54], [8.76, 4.35, 20.04], [11.06, 2.64, 21.51], [0.27, 3.31, 2.59], [0.32, 5.9, 3.07], [2.58, 5.06, 4.1], [0.29, 1.62, 4.54], [2.55, 0.78, 5.57], [2.56, 3.35, 6.04], [0.27, 2.5, 7.04], [0.27, 5.07, 7.5], [2.53, 4.22, 8.54], [0.26, 0.78, 8.98], [0.22, 5.89, 9.95], [2.4, 2.6, 10.56], [0.1, 1.62, 11.36], [-0.13, 1.75, 13.7], [2.03, 2.67, 14.57], [2.02, 0.06, 15.08], [-0.26, 0.91, 16.11], [2.0, 4.35, 16.58], [-0.28, 5.21, 17.58], [-0.29, 2.65, 18.04], [1.96, 3.48, 19.07], [1.96, 0.91, 19.55], [-0.31, 1.76, 20.52], [1.93, 5.22, 20.99], [4.82, 3.31, 2.6], [4.86, 5.89, 3.08], [7.12, 5.06, 4.1], [4.83, 1.62, 4.55], [7.1, 0.77, 5.55], [7.1, 3.35, 6.04], [4.81, 2.51, 7.07], [4.81, 5.08, 7.54], [7.07, 4.23, 8.53], [4.78, 0.81, 8.96], [4.8, 5.88, 10.11], [7.12, 2.53, 10.4], [4.48, 1.59, 11.36], [5.96, 3.37, 12.24], [4.12, 4.43, 13.12], [4.34, 1.72, 13.73], [6.59, 2.63, 14.6], [6.49, 0.01, 15.08], [4.26, 0.91, 16.11], [6.54, 4.34, 16.56], [4.26, 5.21, 17.57], [4.25, 2.64, 18.05], [6.51, 3.48, 19.07], [6.5, 0.91, 19.55], [4.24, 1.75, 20.52], [6.47, 5.21, 20.98], [9.36, 3.31, 2.59], [9.4, 5.9, 3.08], [11.66, 5.06, 4.1], [9.38, 1.62, 4.54], [11.64, 0.77, 5.56], [11.64, 3.34, 6.03], [9.36, 2.5, 7.05], [9.35, 5.08, 7.53], [11.59, 4.24, 8.49], [9.36, 0.76, 8.98], [9.36, 5.89, 10.06], [11.65, 2.57, 10.42], [9.14, 1.6, 11.36], [10.7, 3.42, 12.37], [8.69, 4.45, 13.02], [8.89, 1.77, 13.72], [11.22, 2.67, 14.61], [11.1, 0.08, 15.09], [8.8, 0.93, 16.13], [11.09, 4.35, 16.57], [8.79, 5.21, 17.57], [8.79, 2.64, 18.05], [11.05, 3.48, 19.07], [11.05, 0.91, 19.55], [8.78, 1.76, 20.53], [11.01, 5.21, 20.98], [0.61, 4.53, 12.47]], "top_of_the_easiest_route_A": [[0.14, 4.98, 0.59], [4.12, 0.9, 22.95], [4.68, 4.98, 0.59], [8.66, 0.9, 22.95], [9.22, 4.98, 0.59], [13.2, 0.9, 22.95], [0.85, 2.56, 0.21], [2.73, 1.5, 1.09], [2.54, 4.21, 1.71], [1.9, 0.11, 22.13], [-0.33, 3.46, 22.42], [2.28, 4.47, 23.36], [5.39, 2.56, 0.21], [7.27, 1.5, 1.09], [7.08, 4.21, 1.71], [6.44, 0.11, 22.13], [4.22, 3.46, 22.42], [6.82, 4.47, 23.36], [9.93, 2.56, 0.21], [11.82, 1.5, 1.09], [11.62, 4.21, 1.71], [10.98, 0.11, 22.13], [8.76, 3.46, 22.42], [11.36, 4.47, 23.36], [0.4, 0.75, 2.1], [2.6, 2.46, 3.56], [0.35, 4.18, 5.03], [-1.92, 5.91, 6.53], [2.61, 1.6, 8.0], [0.29, 3.37, 9.35], [-1.77, 5.05, 10.96], [2.08, 1.0, 12.74], [1.91, 5.23, 14.14], [-0.33, 3.52, 15.54], [1.92, 1.79, 17.12], [4.2, 0.07, 18.54], [-0.35, 4.36, 20.04], [1.96, 2.64, 21.51], [4.94, 0.75, 2.11], [7.14, 2.46, 3.56], [4.89, 4.18, 5.05], [2.62, 5.9, 6.53], [7.17, 1.63, 8.02], [4.9, 3.37, 9.5], [2.75, 5.13, 10.96], [6.58, 1.01, 12.61], [6.44, 5.24, 14.13], [4.19, 3.5, 15.61], [6.46, 1.8, 17.07], [8.74, 0.08, 18.54], [4.19, 4.36, 20.04], [6.5, 2.64, 21.5], [9.48, 0.75, 2.11], [11.68, 2.46, 3.56], [9.43, 4.18, 5.05], [7.15, 5.89, 6.5], [11.7, 1.64, 8.02], [9.4, 3.34, 9.51], [7.23, 5.1, 10.98], [11.11, 0.94, 12.65], [10.96, 5.23, 14.11], [8.75, 3.51, 15.58], [11.01, 1.8, 17.08], [13.28, 0.08, 18.54], [8.74, 4.35, 20.04], [11.05, 2.64, 21.5], [0.3, 3.31, 2.59], [0.35, 5.89, 3.07], [2.62, 5.05, 4.1], [0.34, 1.61, 4.53], [2.61, 0.78, 5.59], [2.62, 3.34, 6.06], [0.35, 2.5, 7.01], [0.37, 5.08, 7.51], [2.62, 4.14, 8.6], [0.25, 0.68, 8.83], [0.4, 5.86, 10.08], [0.93, 1.58, 10.77], [-0.28, 1.74, 13.5], [-0.47, 4.49, 13.1], [1.93, 2.59, 14.76], [1.92, 0.06, 15.13], [-0.35, 0.96, 16.06], [1.93, 4.37, 16.58], [-0.35, 5.22, 17.56], [-0.35, 2.65, 18.05], [1.92, 3.49, 19.08], [1.93, 0.91, 19.57], [-0.33, 1.76, 20.52], [1.91, 5.22, 20.99], [4.84, 3.31, 2.6], [4.89, 5.89, 3.08], [7.16, 5.04, 4.09], [4.88, 1.61, 4.55], [7.16, 0.76, 5.56], [7.15, 3.33, 6.04], [4.87, 2.49, 7.06], [4.86, 5.06, 7.55], [7.15, 4.19, 8.52], [4.89, 0.8, 9.0], [4.94, 5.93, 10.16], [7.14, 2.53, 10.39], [4.3, 1.53, 11.26], [5.82, 3.39, 12.09], [4.19, 4.5, 13.23], [4.29, 1.77, 13.69], [6.5, 2.69, 14.59], [6.47, 0.1, 15.07], [4.2, 0.94, 16.11], [6.48, 4.37, 16.56], [4.2, 5.22, 17.58], [4.2, 2.64, 18.07], [6.47, 3.49, 19.07], [6.47, 0.92, 19.55], [4.21, 1.76, 20.53], [6.45, 5.22, 20.98], [9.38, 3.31, 2.6], [9.43, 5.89, 3.08], [11.7, 5.05, 4.1], [9.42, 1.61, 4.55], [11.7, 0.76, 5.56], [11.7, 3.34, 6.04], [9.43, 2.49, 7.06], [9.44, 5.06, 7.54], [11.68, 4.2, 8.52], [9.49, 0.75, 8.98], [9.51, 5.84, 10.11], [11.95, 2.45, 10.55], [9.02, 1.49, 11.34], [10.48, 3.38, 12.13], [8.63, 4.47, 13.09], [8.76, 1.74, 13.71], [11.05, 2.67, 14.58], [11.01, 0.11, 15.12], [8.74, 0.94, 16.11], [11.02, 4.36, 16.55], [8.74, 5.22, 17.58], [8.74, 2.65, 18.05], [11.01, 3.49, 19.07], [11.01, 0.92, 19.55], [8.75, 1.76, 20.52], [10.99, 5.22, 20.98], [1.77, 3.51, 12.28]]}, "notes_on_the_results": {"doubts": ["For Cl in place of Si, with one Si vacancy, at the boundary: its highest hop along [22-1] moves 3 atoms at once, by 8.1 Å in all, in a cell only 9.1 Å wide, so its barrier may depend on that width."]}, "run_times": ["search for forms and paths on the learned potential PET-MAD, 5 runs (143 atoms): 32 to 2,796 s each on 16 vCPUs (AMD EPYC 9755, Intel Xeon).", "r²SCAN relaxations of forms, paths and saddles in the DFT code, 43 runs (80 to 143 atoms): 180 to 2,047 s each on 8 vCPUs (AMD EPYC, Intel Xeon).", "search for forms and paths on the learned potential PET-MAD, 33 runs (80 to 143 atoms): 2 to 1,228 s each on 8 vCPUs (AMD EPYC, AMD EPYC 9755, Intel Xeon).", "r²SCAN relaxations of forms, paths and saddles in the DFT code, 23 runs (143 atoms): 9 to 59 s each on one H100.", "force constants on the learned potential PET-MAD, from which DFT's optimiser starts, 16 runs (143 atoms): 43 to 144 s each on 8 vCPUs (AMD EPYC 9755).", "r²SCAN single point, with a search for lower electronic states, in the DFT code, 8 runs (143 atoms): 239 to 743 s each on 16 vCPUs (AMD EPYC, Intel Xeon).", "r²SCAN single point, with a search for lower electronic states, in the DFT code, 6 runs (143 to 432 atoms): 23 to 55 s each on one H100.", "PBEsol stresses of the perfect crystal, for its lattice, in the DFT code (3 atoms): 22 s on 16 vCPUs (AMD EPYC).", "PBEsol single point, with a search for lower electronic states, in the DFT code, 4 runs (143 to 144 atoms): 171 to 306 s each on 16 vCPUs (AMD EPYC, Intel Xeon).", "PBEsol single point, with a search for lower electronic states, in the DFT code, 3 runs (143 to 432 atoms): 21 to 32 s each on one H100.", "RPBE stresses of the perfect crystal, for its lattice, in the DFT code (3 atoms): 25 s on 16 vCPUs (AMD EPYC).", "RPBE single point, with a search for lower electronic states, in the DFT code, 4 runs (143 to 144 atoms): 245 to 594 s each on 16 vCPUs (Intel Xeon, Intel Xeon 6975P-C).", "RPBE single point, with a search for lower electronic states, in the DFT code, 3 runs (143 to 432 atoms): 20 to 35 s each on one H100.", "r²SCAN single point, with a search for lower electronic states, in the DFT code, 7 runs (80 to 81 atoms): 224 to 698 s each on 8 vCPUs (AMD EPYC, AMD EPYC 9755, Intel Xeon).", "PBEsol single point, with a search for lower electronic states, in the DFT code, 4 runs (80 to 81 atoms): 89 to 168 s each on 8 vCPUs (AMD EPYC, AMD EPYC 9755).", "RPBE single point, with a search for lower electronic states, in the DFT code, 4 runs (80 to 81 atoms): 149 to 192 s each on 8 vCPUs (AMD EPYC).", "r²SCAN relaxation (80 atoms): 43 s on 8 vCPUs (AMD EPYC).", "r²SCAN relaxation (431 atoms): 20 s on one H100."]}